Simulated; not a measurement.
{"formula": "MoSe4Br", "space_group": "P-1", "property": "band gap", "method": {"name": "HSE06, without phonons or spin–orbit coupling, but for the values that name the coupling", "program": "dft", "known_error": "We have no test on such crystals, and in our tests on other compounds of early transition metals HSE06 was usually wider than the measured gap, mostly an edge of absorption, by 0.4 to 1.0 eV."}, "notes": ["HSE06's band edges were sought on its k-mesh, at points where the ground state's bands lie at or near their edges, and where its own levels pointed to a narrower gap. So a place that symmetry doesn't fix is usually taken from those bands, and is only rough.", "Coordinates of k are in the reciprocal axes of the conventional cell."], "values": {"band_gap_eV": 1.79, "gap_type": "indirect", "valence_top_at": "near k = (0.03, 0.48, −0.43)", "conduction_bottom_at": "near k = (−0.32, 0.55, 0.11)", "least_direct_gap_eV": 1.95, "least_direct_gap_at": "near k = (−0.18, 0.53, 0.06)", "band_gap_with_spin_orbit_eV": 1.78}, "structure": {"cell": {"a": 6.389, "b": 7.322, "c": 7.753, "alpha": 114.04, "beta": 104.48, "gamma": 100.16}, "sites": [["Mo", "2i", 0.2207, 0.0004, 0.499], ["Se", "2i", 0.0252, 0.8459, 0.6791], ["Se", "2i", 0.1255, 0.3289, 0.6955], ["Se", "2i", 0.3912, 0.8995, 0.2034], ["Se", "2i", 0.4614, 0.7554, 0.5397], ["Br", "2i", 0.2554, 0.3815, 0.0811]], "relaxed_in": "r²SCAN+rVV10", "starting_structure": "a guess, made by putting other elements into another crystal's structure, and relaxing or resizing it with learned potentials"}, "ground_state": {"method": "r²SCAN+rVV10", "program": "dft", "energy_above_hull_meV_per_atom": 0, "band_gap_eV": 1.31, "magnetic_order": "none"}, "notes_on_the_results": {"notes": ["The gap with spin–orbit coupling is HSE06's, less the 0.01 eV that the coupling takes from the gap in r²SCAN on this structure."]}, "run_times": {"this_property": ["HSE06 single point with band energies (12 atoms, 60 k-points, bands at 12 k-points): 21 s on 32 vCPUs (AMD EPYC).", "r²SCAN single point (12 atoms, 36 k-points): 16 s on 4 vCPUs (Intel Xeon).", "r²SCAN single point (12 atoms, 150 k-points): 18 s on 16 vCPUs (Intel Xeon).", "r²SCAN single point with band energies, 3 runs (12 atoms, 36 k-points): from 4 s (bands at 45 k-points) to 6 s (bands at 46 k-points) on 16 vCPUs (AMD EPYC), summing to 16 s.", "r²SCAN+SOC single point with band energies (12 atoms, 36 k-points, with a search for the band edges over many further k-points): 9 s on 16 vCPUs (AMD EPYC).", "Together these used 24 vCPU-minutes.", "Of these, the runs added for a study of the band edges with spin–orbit coupling (methods run: r²SCAN, r²SCAN+SOC) used 13 vCPU-minutes.", "A calculation may also rest on runs that weren't added for it."]}}